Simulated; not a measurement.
{"formula": "WRu2Ir", "space_group": "Cmcm", "property": "plasma frequency and Fermi velocity", "method": {"name": "r²SCAN", "program": "The DFT code and BoltzTraP2 26.3.1", "known_error": "In our tests on 28 metals, its plasma frequencies missed the measured ones by 13% in the median and were mostly too high, most of all in the magnets Fe and FeSn, at 1.7 and 2.6 times the measured."}, "notes": ["BoltzTraP2 interpolated the bands from 2031 irreducible k-points. The sums over the Fermi surface are at 300 K, without spin–orbit coupling. The plasma frequency is Drude's, unscreened. All electrons are taken to have one mean free path λ, which isn't calculated. Correlations that make electrons heavier are left out."], "caution": "The crystal's structure or ground state is in some doubt; see the notes after the results.", "values": {"plasma_frequency_eV": 4.78, "rms_fermi_velocity_1e5_m_per_s": 4.31, "resistivity_times_mean_free_path_1e-16_ohm_m2": 10.8, "lowest_plasma_frequency_eV": 4.75, "highest_plasma_frequency_eV": 4.84, "resistivity_times_mean_free_path_along_best_axis_1e-16_ohm_m2": 10.3, "resistivity_times_mean_free_path_along_worst_axis_1e-16_ohm_m2": 11.2}, "structure": {"cell": {"a": 5.489, "b": 9.465, "c": 4.357}, "sites": [["W", "4c", 0, 0.1644, 0.25], ["Ru", "8g", 0.2488, 0.9183, 0.25], ["Ir", "4c", 0, 0.6662, 0.25]], "relaxed_in": "r²SCAN", "starting_structure": "a guess, made by putting other elements into another crystal's structure, and relaxing or resizing it with learned potentials"}, "ground_state": {"method": "r²SCAN", "program": "dft", "energy_above_hull_meV_per_atom": 0, "magnetic_order": "none"}, "notes_on_the_results": {"notes": ["The plasma frequency is 4.84 eV along c, 4.75 along a and 4.75 along b, with a root mean square of 4.78. On their own k-mesh, these sums have 0.67 states per eV and atom at the Fermi level.", "The resistivity times λ is 10.3 × 10⁻¹⁶ Ω m² along c, 11.0 along a and 11.2 along b, with a harmonic mean of 10.8.", "The remaining notes are on the crystal's structure and ground state.", "Learned potentials relaxed some other structures of this formula and put them higher, and DFT didn't calculate them, so one may still be lower."]}, "run_times": {"this_property": ["r²SCAN single point with band energies (8 atoms, 441 k-points, bands at 135 k-points): 19 s on 4 vCPUs (AMD EPYC).", "r²SCAN single point with band energies, 7 runs (8 atoms, 441 k-points): from 10 s (bands at 301 k-points) to 21 s (bands at 1,015 k-points) on 16 vCPUs (AMD EPYC), summing to 1.7 min.", "BoltzTraP2, band interpolation and Boltzmann transport, 4 runs (8 atoms): from 7 s (8 bands, 135 irreducible k-points) to 24 s (9 bands, 2,031 irreducible k-points) on 4 vCPUs (Intel Xeon), summing to 50 s.", "Together these used 32 vCPU-minutes."]}}